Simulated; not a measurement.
{"series": "Wet etching by HF₂⁻, with 3 further water molecules: GeH–GeH₃, with SiH₃ or GeH₃ on the centre", "what_changes": "the number of GeH₃ groups on the centre", "about": "These values are gathered from the members' own records, and the series may have further members that aren't given here. A pair of members is compared in the methods that have both. The methods disagree on it if two put it in opposite orders, each by more than any stated margin, and it's otherwise too close to tell if one is within that margin. Signs are counted likewise. A percentage is null where the mean size is within the margin. Agreement between methods doesn't show that they're right.", "quantities": [{"quantity": "the free-energy barrier at 25 °C, in kJ/mol, as the largest rise from the separate reactants, their complex or an intermediate", "methods_and_checks": ["Each cluster is a free molecule, whose name gives the bond that breaks after a dash, or as atoms 1 and 2 of its SMILES, and one step's rate isn't a film's etch rate. The functionals' values are def2-TZVPD single points by PySCF 2.15.1, in SMD water unless another continuum is named, on B3LYP-D4's structures, which a learned potential proposed, and with B3LYP-D4's vibrations. Any CCSD(T) is Psi4 1.11's DLPNO, with MP2's correction to the basis limit and ωB97M-V's solvation. The separate reactants are the cluster alone, and the etchant with its waters, each at 1 mol/L but for water, which is pure. Every method's barrier is along the path whose top is the lowest found by ωB97M-V, though it may start from a minimum beside that path, and every method's highest free energy is on that same path, which needn't be the lowest by the other methods. These calculations missed their check against measurements. ωB97M-V's barriers are 13 kJ/mol (17%) off on average for molecules in water, and order 49 of 53 clearly different pairs rightly, but its differences are about as far off as the measured ones are large. Against films' etch rates it's 27 kJ/mol (30%) off for Si, Ge and their compounds, and 44 (54%) too low for metals' oxides. It orders only 24 of 35 clear pairs of films rightly, and wrongly makes nitride faster than silica in dilute HF, and Ge slower than Si in H₂O₂."], "members": [{"member": "GeH(SiH₃)₂–GeH₃", "note": "Direct. Its record lists a doubt.", "ωB97M-V": 171.3, "PBE0-D3(BJ)": 179.5, "r²SCAN-D4": 175.5, "LC-ωPBE-D3(BJ)": 193.1, "ωB97M-V in C-PCM": 167.7}, {"member": "GeH(GeH₃)(SiH₃)–GeH₃", "note": "Direct.", "ωB97M-V": 158.4, "PBE0-D3(BJ)": 168.6, "r²SCAN-D4": 156.3, "LC-ωPBE-D3(BJ)": 176.5, "ωB97M-V in C-PCM": 162.6}, {"member": "GeH(GeH₃)₂–GeH₃", "note": "Direct.", "ωB97M-V": 166.0, "PBE0-D3(BJ)": 173.2, "r²SCAN-D4": 163.4, "LC-ωPBE-D3(BJ)": 187.3, "ωB97M-V in C-PCM": 166.0}], "agreement": {"margin": 4.0, "all methods": {"on_each_member's_sign": {"agree": 3, "disagree": 0}, "on_each_pair's_order": {"agree": 1, "disagree": 0, "too_close_to_tell": 2}}, "PBE0-D3(BJ) against ωB97M-V": {"on_each_member's_sign": {"agree": 3, "disagree": 0}, "on_each_pair's_order": {"agree": 3, "disagree": 0}, "mean_difference": 8.53, "mean_absolute_difference_as_percent_of_the_mean_size": 5.2, "mean_absolute_difference_in_changes_between_members_as_percent_of_their_mean_size": 23.3}, "r²SCAN-D4 against ωB97M-V": {"on_each_member's_sign": {"agree": 3, "disagree": 0}, "on_each_pair's_order": {"agree": 3, "disagree": 0}, "mean_difference": -0.167, "mean_absolute_difference_as_percent_of_the_mean_size": 1.8, "mean_absolute_difference_in_changes_between_members_as_percent_of_their_mean_size": 52.7}, "LC-ωPBE-D3(BJ) against ωB97M-V": {"on_each_member's_sign": {"agree": 3, "disagree": 0}, "on_each_pair's_order": {"agree": 3, "disagree": 0}, "mean_difference": 20.4, "mean_absolute_difference_as_percent_of_the_mean_size": 12.3, "mean_absolute_difference_in_changes_between_members_as_percent_of_their_mean_size": 28.7}, "ωB97M-V in C-PCM against ωB97M-V": {"on_each_member's_sign": {"agree": 3, "disagree": 0}, "on_each_pair's_order": {"agree": 1, "disagree": 0, "too_close_to_tell": 2}, "mean_difference": 0.2, "mean_absolute_difference_as_percent_of_the_mean_size": 1.6, "mean_absolute_difference_in_changes_between_members_as_percent_of_their_mean_size": 60.5}}}, {"quantity": "the path's highest free energy above the separate reactants at 25 °C, in kJ/mol", "methods_and_checks": ["Each cluster is a free molecule, whose name gives the bond that breaks after a dash, or as atoms 1 and 2 of its SMILES, and one step's rate isn't a film's etch rate. The functionals' values are def2-TZVPD single points by PySCF 2.15.1, in SMD water unless another continuum is named, on B3LYP-D4's structures, which a learned potential proposed, and with B3LYP-D4's vibrations. Any CCSD(T) is Psi4 1.11's DLPNO, with MP2's correction to the basis limit and ωB97M-V's solvation. The separate reactants are the cluster alone, and the etchant with its waters, each at 1 mol/L but for water, which is pure. Every method's barrier is along the path whose top is the lowest found by ωB97M-V, though it may start from a minimum beside that path, and every method's highest free energy is on that same path, which needn't be the lowest by the other methods. These calculations missed their check against measurements. ωB97M-V's barriers are 13 kJ/mol (17%) off on average for molecules in water, and order 49 of 53 clearly different pairs rightly, but its differences are about as far off as the measured ones are large. Against films' etch rates it's 27 kJ/mol (30%) off for Si, Ge and their compounds, and 44 (54%) too low for metals' oxides. It orders only 24 of 35 clear pairs of films rightly, and wrongly makes nitride faster than silica in dilute HF, and Ge slower than Si in H₂O₂."], "members": [{"member": "GeH(SiH₃)₂–GeH₃", "ωB97M-V": 171.3, "PBE0-D3(BJ)": 179.5, "r²SCAN-D4": 175.5, "LC-ωPBE-D3(BJ)": 193.1, "ωB97M-V in C-PCM": 167.7}, {"member": "GeH(GeH₃)(SiH₃)–GeH₃", "ωB97M-V": 158.4, "PBE0-D3(BJ)": 168.6, "r²SCAN-D4": 156.3, "LC-ωPBE-D3(BJ)": 176.5, "ωB97M-V in C-PCM": 162.6}, {"member": "GeH(GeH₃)₂–GeH₃", "ωB97M-V": 166.0, "PBE0-D3(BJ)": 173.2, "r²SCAN-D4": 163.4, "LC-ωPBE-D3(BJ)": 187.3, "ωB97M-V in C-PCM": 166.0}], "agreement": {"margin": 4.0, "all methods": {"on_each_member's_sign": {"agree": 3, "disagree": 0}, "on_each_pair's_order": {"agree": 1, "disagree": 0, "too_close_to_tell": 2}}, "PBE0-D3(BJ) against ωB97M-V": {"on_each_member's_sign": {"agree": 3, "disagree": 0}, "on_each_pair's_order": {"agree": 3, "disagree": 0}, "mean_difference": 8.53, "mean_absolute_difference_as_percent_of_the_mean_size": 5.2, "mean_absolute_difference_in_changes_between_members_as_percent_of_their_mean_size": 23.3}, "r²SCAN-D4 against ωB97M-V": {"on_each_member's_sign": {"agree": 3, "disagree": 0}, "on_each_pair's_order": {"agree": 3, "disagree": 0}, "mean_difference": -0.167, "mean_absolute_difference_as_percent_of_the_mean_size": 1.8, "mean_absolute_difference_in_changes_between_members_as_percent_of_their_mean_size": 52.7}, "LC-ωPBE-D3(BJ) against ωB97M-V": {"on_each_member's_sign": {"agree": 3, "disagree": 0}, "on_each_pair's_order": {"agree": 3, "disagree": 0}, "mean_difference": 20.4, "mean_absolute_difference_as_percent_of_the_mean_size": 12.3, "mean_absolute_difference_in_changes_between_members_as_percent_of_their_mean_size": 28.7}, "ωB97M-V in C-PCM against ωB97M-V": {"on_each_member's_sign": {"agree": 3, "disagree": 0}, "on_each_pair's_order": {"agree": 1, "disagree": 0, "too_close_to_tell": 2}, "mean_difference": 0.2, "mean_absolute_difference_as_percent_of_the_mean_size": 1.6, "mean_absolute_difference_in_changes_between_members_as_percent_of_their_mean_size": 60.5}}}]}